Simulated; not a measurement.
{"material": "Pnma PtSi(100) on Fm-3m ZrO₂(111)", "family": "metals on semiconductors and insulators", "design": {"substrate": "ZrO2 Fm-3m", "film": "PtSi", "fit": 1}, "method": "One abrupt interface between two stoichiometric slabs in vacuum, at 0 K, with the film strained to the substrate. Indices are on the axes of each space group's standard setting. Each crystal was relaxed beforehand in r²SCAN+rVV10 in VASP. The learned potential PET-MAD ranked its faces and endings, and with D3 chose the arrangement, and but for magnetic metals and some other magnets set the film's thinning and inner displacements and each slab's far face, which DFT holds as they are. r²SCAN+rVV10 in our DFT code (PAW, 480 eV, dipole correction) relaxed up to 6 Å on each side of the interface, and the same atoms of each slab alone, for up to three pairs of endings. The values are those of the pair with the highest work of separation less the cost of its two cuts, which is the potential's less what the bare slabs gain in DFT. Band edges are those of the unstrained bulk crystals in HSE06, plus any spin–orbit shift from r²SCAN in VASP, lined up by the atoms' potentials in each slab's middle, and followed to the interface along any field there.", "check_against_measurements": {"summary": "The barriers were compared with published measurements on 249 pairs, whatever face was measured and with a pair's two barriers related by its measured gap, and were 0.45 eV off for electrons and 0.53 for holes (root mean square), with the largest misses on wide gaps. Their differences between two substrates under one metal beat predicting none, though for electrons only narrowly without the gaps of over 5 eV, but those between two metals on one substrate didn't: they were 0.44 eV off against 0.38, though 70% of those measured at 0.2 eV or more had the right sign. The works were compared with those of 62 pairs, mostly from liquid drops on ceramics or glass and then raised by 28% (the median by which the solid metals' calculated surface energies exceed their liquids' measured surface tensions), and were 0.76 J/m² too high on average, most of all on nitrides, SiC and diamond, and their differences were worse than predicting none (1.04 against 0.54 J/m²). The dipole is unchecked. Where two metals' barriers were calculated to differ by 0.65 eV or more, the measured difference was typically a third of that, so a ranking of metals is the calculation's, and may not hold in real contacts. The 25 electron barriers that were calculated at 0.6 eV or less, with 1.5 eV or more for holes, were 0.5 eV too low on average. About a fifth of the library was added after this comparison: most of its magnets, ordered alloys and semimetals, every crystal of over 24 atoms, and those with Pr, Nd or a noble gas. Eleven electron barriers with those metals, seven of them Cr's, were then 0.77 eV off, or 0.43 without Cr on BN, which was 2.2 eV too low. Three more were stopped unfinished.", "properties": {"electron barrier": {"bar": "missed, with an error in a change of substrate of 0.63 eV, against a bar of 0.40 and 1.31 for predicting no change", "least_change_taken_as_resolved": "0.65 eV"}, "hole barrier": {"bar": "missed, with an error in a change of substrate of 0.80 eV, against a bar of 0.40 and 1.71 for predicting no change", "least_change_taken_as_resolved": "0.8 eV"}}, "failed": {"a barrier's change between two metals on one substrate": "an error of 0.44 eV, against a bar of 0.40 and 0.38 for predicting no change", "work of separation": "an error in a change of 1.04 J/m², against a bar of 0.45 and 0.54 for predicting no change"}}, "known_limit": "Against measurements of liquid metals on crystals with a gap, this method's works of separation did worse than predicting no change. They are those of ideal, clean faces, and can be many times the measured ones, above all on diamond, SiC and nitrides. Our DFT code often warns that a k-mesh, which is shifted off Γ, lacks the crystal's symmetry. For 107 bulk crystals with that warning, the HSE06 gaps were within 0.1 eV of VASP's. Its effect on the slabs is untested.", "warnings": ["Nothing tests how far the two crystals would react in time, or whether this interface could be grown. Other faces, endings or oxygen contents can give very different values."], "substrate": {"formula": "ZrO2", "space_group": "Fm-3m", "lattice_lengths_A": [5.081, 5.081, 5.081], "face": "(111)", "cells_in_the_ending": 1, "outer_planes_before_relaxing": "O, Zr at 0.7 Å, O at 1.5 Å, O at 2.9 Å", "on_the_relaxed_bare_face": "each element's outermost atom lies at a depth of 0.0 Å for O and 0.8 Å for Zr", "hse06_gap_eV": 5.0, "r2scan_rvv10_gap_without_spin_orbit_coupling_eV": 3.89, "spin_orbit_coupling_included": true, "bare_ionisation_energy_eV": 7.88, "bare_electron_affinity_eV": 2.88}, "film": {"formula": "PtSi", "space_group": "Pnma", "lattice_lengths_A": [5.611, 3.606, 5.932], "face": "(100)", "cells_in_the_ending": 1, "outer_planes_before_relaxing": "Si, Pt₂ at 1.0 Å, Si at 2.0 Å, Si at 2.8 Å", "on_the_relaxed_bare_face": "each element's outermost atom lies at a depth of 0.0 Å for Si and 0.8 Å for Pt", "note": "The lattice lengths are the unstrained crystal's, and the bare levels the strained film's.", "bare_work_function_eV": 5.14}, "fit": "1 cell of PtSi(100) on 2 of ZrO₂(111), with [010] along [10-1], in 22.4 Å² and 62 atoms; the film is strained by +4.9% and −0.4% in the plane and −2.1% along its normal", "values": {"electron_barrier_eV": 1.35, "hole_barrier_eV": 3.64, "work_of_separation_J_per_m2": 1.9, "shortest_distance_across_A": 1.68, "interface_dipole_eV": 0.9}, "standard_errors": {}, "definitions": {"electron_barrier_eV": "The substrate's conduction edge less the Fermi level.", "hole_barrier_eV": "The Fermi level less the substrate's valence edge.", "work_of_separation_J_per_m2": "The energy to part the interface into two relaxed slabs, with the film still strained.", "shortest_distance_across_A": "The shortest distance between an atom of the substrate and one of the film.", "interface_dipole_eV": "How far joining raises the film's levels against the substrate's, from where a common vacuum level puts them."}, "search": ["the learned potential PET-MAD, with D3's dispersion, relaxed 32 placings, and has a work of separation of 1.97 J/m² for this one", "ZrO₂ ends, before relaxing and in one cell of its face, in O, Zr at 0.7 Å, O at 1.5 Å, O at 2.9 Å", "PtSi ends, before relaxing and in one cell of its face, in Si, Pt₂ at 1.0 Å, Si at 2.0 Å, Si at 2.8 Å"], "other_endings": [], "bonding": "shortest distance across 1.68 Å (Si–O, the film's atom first); contacts within 1.17 times their covalent radii and 0.7 Å of both atoms' shortest: Si–O 4.5 per nm² at 1.68 Å, Pt–Zr 8.9 per nm² at 3.22–3.48 Å", "structure": {"cell_A": [[3.593, 0.0, 0.0], [0.0, 6.223, 0.0], [0.0, 0.0, 48.0]], "symbols": "O Zr O O Zr O O Zr O O Zr O O Zr O O Zr O O Zr O O Zr O O Zr O O Zr O O Zr O O Zr O O Zr O O Zr O Si Pt Pt Si Si Pt Pt Si Si Pt Pt Si Si Pt Pt Si Si Pt Pt Si", "substrate_atoms": 42, "positions_from_the_learned_potential_A": [[0.0, 2.07, 7.18], [3.59, 6.21, 7.98], [1.8, 1.04, 8.72], [0.0, 6.22, 10.12], [1.79, 1.03, 10.87], [0.0, 2.07, 11.6], [1.8, 1.04, 13.07], [0.0, 2.07, 13.8], [3.59, 0.0, 14.53], [0.0, 2.07, 16.0], [0.0, 0.0, 16.73], [1.8, 1.04, 17.47], [0.0, 0.0, 18.93], [1.8, 1.04, 19.67], [0.0, 2.07, 20.4], [1.8, 1.12, 21.95], [3.59, 2.11, 22.59], [3.59, 6.1, 23.29], [3.59, 1.94, 24.72], [0.0, 0.01, 25.52], [1.8, 1.29, 26.44], [1.8, 5.19, 7.18], [1.79, 3.1, 7.98], [0.0, 4.15, 8.72], [1.8, 3.11, 10.12], [3.59, 4.15, 10.87], [1.8, 5.18, 11.6], [3.59, 4.15, 13.07], [1.8, 5.19, 13.8], [1.8, 3.11, 14.53], [1.8, 5.19, 16.0], [1.8, 3.11, 16.73], [3.59, 4.15, 17.47], [1.8, 3.11, 18.93], [0.0, 4.15, 19.67], [1.8, 5.19, 20.4], [3.59, 4.08, 21.84], [1.8, 5.21, 22.55], [1.8, 3.27, 23.44], [1.8, 5.42, 24.92], [1.79, 3.24, 25.5], [3.59, 4.09, 26.07], [0.01, 2.17, 40.82], [1.8, 3.51, 39.98], [0.0, 6.15, 39.89], [1.8, 1.21, 39.02], [0.01, 4.28, 38.32], [1.8, 2.88, 37.19], [0.01, 0.41, 37.12], [1.81, 5.23, 36.24], [0.0, 2.16, 35.45], [1.8, 3.56, 34.47], [0.0, 6.02, 34.43], [1.8, 1.2, 33.44], [0.0, 4.35, 32.67], [1.8, 2.96, 31.79], [3.59, 0.48, 31.67], [1.8, 5.28, 30.63], [0.0, 2.17, 29.87], [1.8, 3.45, 29.01], [0.0, 6.08, 28.86], [1.8, 1.18, 28.11]], "relaxed_positions_A": [[0.0, 2.07, 7.18], [3.59, 6.21, 7.98], [1.8, 1.04, 8.72], [0.0, 6.22, 10.12], [1.79, 1.03, 10.87], [0.0, 2.07, 11.6], [1.8, 1.04, 13.07], [0.0, 2.07, 13.8], [3.59, 0.0, 14.53], [0.0, 2.07, 16.0], [0.0, 0.0, 16.73], [1.8, 1.04, 17.47], [0.0, 0.0, 18.93], [1.8, 1.04, 19.67], [0.0, 2.07, 20.4], [1.8, 1.14, 21.94], [3.59, 2.1, 22.63], [3.59, 6.11, 23.25], [3.59, 1.93, 24.72], [-0.0, 0.0, 25.58], [1.8, 1.27, 26.4], [1.8, 5.19, 7.18], [1.79, 3.1, 7.98], [0.0, 4.15, 8.72], [1.8, 3.11, 10.12], [3.59, 4.15, 10.87], [1.8, 5.18, 11.6], [3.59, 4.15, 13.07], [1.8, 5.19, 13.8], [1.8, 3.11, 14.53], [1.8, 5.19, 16.0], [1.8, 3.11, 16.73], [3.59, 4.15, 17.47], [1.8, 3.11, 18.93], [0.0, 4.15, 19.67], [1.8, 5.19, 20.4], [3.59, 4.07, 21.82], [1.8, 5.22, 22.58], [1.8, 3.28, 23.45], [1.8, 5.45, 24.9], [1.8, 3.24, 25.53], [3.59, 4.11, 26.04], [0.0, 2.15, 40.79], [1.8, 3.49, 39.96], [-0.0, 6.13, 39.86], [1.8, 1.19, 39.0], [0.0, 4.27, 38.29], [1.8, 2.86, 37.17], [0.01, 0.39, 37.09], [1.8, 5.21, 36.22], [0.0, 2.15, 35.42], [1.8, 3.54, 34.44], [-0.0, 6.01, 34.4], [1.79, 1.18, 33.42], [0.0, 4.32, 32.65], [1.8, 2.93, 31.78], [3.59, 0.46, 31.64], [1.8, 5.28, 30.58], [-0.0, 2.18, 29.88], [1.8, 3.41, 29.0], [-0.0, 6.09, 28.8], [1.8, 1.2, 28.08]], "largest_force_eV_per_A": 0.02}, "run_times": ["structure search with the learned potential PET-MAD and D3 (62 atoms): 127 s on 16 vCPUs (AMD EPYC).", "r²SCAN+rVV10 potentials and edges of a bulk crystal in our DFT code (3 atoms): 3 s on 16 vCPUs (AMD EPYC).", "HSE06 band edges of a bulk crystal in our DFT code (3 atoms): 7 s on 16 vCPUs (Intel Xeon).", "r²SCAN+rVV10 relaxation of a slab in our DFT code, 3 runs (20 to 62 atoms): 59 to 287 s each on 16 vCPUs (Intel Xeon).", "r²SCAN+rVV10 single point of a slab in our DFT code, 3 runs (20 to 62 atoms): 26 to 175 s each on 16 vCPUs (Intel Xeon)."]}